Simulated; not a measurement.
{"formula": "FrCm(SO4)2", "space_group": "P-3", "property": "effective masses", "method": {"name": "r²SCAN without spin–orbit coupling or phonons, as the bare bands' conductivity masses, averaged over each edge's carriers at 300 K", "program": "The DFT code and BoltzTraP2 26.3.1"}, "notes": ["A carrier's mass is the harmonic mean over directions.", "The distance to the next band is the least at one k-point, among the states within 0.1 eV of the edge.", "The masses are averaged over magnetic domains.", "The moments are held in their order, which a real crystal may have lost at 300 K. Another order, even of nearly the same energy, can halve or double a heavy mass.", "Values are capped at 50 mₑ. A heavier mass is only rough, and the interpolation's noise can make it far too light.", "In reality an actinide's 5f bands are much changed by spin–orbit coupling and by correlation, which are left out, so the figures for any edge that is made of them are only a rough guide.", "The remaining notes are on the crystal's structure and ground state.", "Nearly all the compounds of Cm and Fr from which the hull is built are copies of like elements' compounds, so a missing competing phase is likelier than usual.", "The gap in r²SCAN is typically 20 to 30% too narrow, by our tests.", "With spin–orbit coupling a gap in r²SCAN is usually too narrow, so it needn't be nearer the real one than the gap without.", "r²SCAN can choose the wrong magnetic order, or give one to a crystal that really has none."], "caution": "Some of these results are doubtful; see the notes after them.", "values": {"electron_mass_mₑ": "over 50", "electron_masses_by_direction_mₑ": {"in the ab plane": "over 50", "along c": "over 50"}, "electron_density_of_states_mass_mₑ": 27, "effective_density_of_conduction_states_at_300_K_per_cm3": 3.4e+21, "distance_to_the_next_conduction_band_of_its_spin_eV": 0.15, "hole_mass_mₑ": 11, "hole_masses_by_direction_mₑ": {"in the ab plane": 7.6, "along c": "over 50"}, "hole_density_of_states_mass_mₑ": 8.9, "effective_density_of_valence_states_at_300_K_per_cm3": 6.7e+20, "distance_to_the_next_valence_band_of_its_spin_eV": 0.06}, "structure": {"cell": {"a": 5.395, "c": 9.021}, "sites": [["Fr", "1a", 0, 0, 0], ["Cm", "1b", 0, 0, 0.5], ["S", "2d", "1/3", "2/3", 0.2839], ["O", "2d", "1/3", "2/3", 0.1231], ["O", "6g", 0.109, 0.3844, 0.3424]], "relaxed_in": "r²SCAN", "starting_structure": "a guess, made by putting other elements into another crystal's structure, with its cell estimated from like compounds, by learned potentials and a fit to DFT's volumes"}, "ground_state": {"method": "r²SCAN", "program": "dft", "energy_above_hull_meV_per_atom": 8, "magnetic_order": "antiferromagnetic", "kind_of_order_is_decided_in_this_method": false}, "notes_on_the_results": {"notes": ["Electrons: 2300 mₑ in the ab plane and 760 along c, with a harmonic mean of 1400. Their density-of-states mass, with all bands and valleys, is 26.6 mₑ. At the edge's own wavevector, the next band of its spin lies 0.17 eV higher. Among the states within 0.1 eV of the edge, that vertical distance falls to about 0.15 eV.", "Holes: 7.58 mₑ in the ab plane and 100 along c, with a harmonic mean of 11.0. Their density-of-states mass, with all bands and valleys, is 8.93 mₑ. At the edge's own wavevector, the next band of its spin lies 0.12 eV lower. Among the states within 0.1 eV of the edge, that vertical distance falls to about 0.06 eV.", "The magnetic cell is twice as large as the crystal's primitive cell. That folds the bands, so the next band can be the same one, brought from another wavevector.", "The remaining notes are on the crystal's structure and ground state.", "The magnetic order is undecided, since the lowest states are too close to rank with confidence."], "on_the_method": {"known_error": "We have no test on magnets or on bands as narrow as its electrons' and holes', whose masses depend strongly on the functional, and whose real carriers often hop as small polarons."}}, "run_times": {"this_property": ["r²SCAN single point with band energies, 4 runs (24 atoms, 96 k-points, spin-polarised): from 3.1 min (bands at 68 k-points) to 5.1 min (bands at 320 k-points) on 16 vCPUs (Intel Xeon), summing to 18 min.", "BoltzTraP2, band interpolation and Boltzmann transport (24 atoms, 26 bands, 332 irreducible k-points): 6 s on 4 vCPUs (Intel Xeon).", "Together these used 4.7 vCPU-hours."]}}